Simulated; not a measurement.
{"formula": "Hf4AlSi4", "space_group": "C2/m", "property": "Bader charges", "method": {"name": "r²SCAN, with Bader's analysis of the density", "program": "our DFT code", "known_error": "In our tests on over 100 crystals, our DFT code's and VASP's mean charges of an element differed by 0.01 e in the median, and by about 0.3 e at most, in perchlorates, where our DFT code's match a calculation with all the electrons."}, "notes": ["Sites are numbered by element in the order of the structure's list, and are given only where an element's atoms differ by 0.05 e or more.", "A Bader charge is not an oxidation state: in a salt it's usually smaller, and in an alloy it also counts how the atoms share the space.", "Our own script averages the atoms' charges, and gives any maximum of the density on a bond between two like atoms of a non-metal or metalloid to those atoms.", "Electrons between the atoms, as in an electride, count as an atom's unless the density has a maximum there.", "The values leave out spin–orbit coupling."], "structure": {"cell": {"a": 9.677, "b": 3.775, "c": 8.878, "beta": 111.68}, "sites": [["Hf", "4i", 0.1067, 0, 0.387], ["Hf", "4i", 0.2524, 0, 0.8422], ["Al", "2a", 0, 0, 0], ["Si", "4i", 0.3819, 0, 0.3891], ["Si", "4i", 0.4566, 0, 0.1606]], "relaxed_in": "r²SCAN", "starting_structure": "a guess, made by putting other elements into another crystal's structure, and relaxing or resizing it with learned potentials"}, "values": {"mean_charges_e": {"Hf": 1.36, "Al": 1.25, "Si": -1.68}, "charges_of_unlike_sites_e": {"Si1": -1.35, "Si2": -2.0}, "mean_basin_volumes_Å3": {"Hf": 14.7, "Al": 9.6, "Si": 20.6}}, "ground_state": {"method": "r²SCAN", "program": "our DFT code", "energy_above_hull_meV_per_atom": 5, "magnetic_order": "none"}, "run_times": {"this_property": ["Our DFT code, r²SCAN single point with Bader charges (9 atoms, 675 k-points): 20 s on 16 vCPUs (AMD EPYC)."]}}